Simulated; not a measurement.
{"formula": "Bi6GaNb3O18", "space_group": "P1", "property": "Bader charges", "method": {"name": "r²SCAN, with Bader's analysis of the density", "program": "our DFT code", "known_error": "In our tests on over 100 crystals, our DFT code's and VASP's mean charges of an element differed by 0.01 e in the median, and by about 0.3 e at most, in perchlorates, where our DFT code's match a calculation with all the electrons."}, "notes": ["Sites are numbered by element in the order of the structure's list, and are given only where an element's atoms differ by 0.05 e or more.", "A Bader charge is not an oxidation state: in a salt it's usually smaller, and in an alloy it also counts how the atoms share the space.", "Our own script averages the atoms' charges, and gives any maximum of the density on a bond between two like atoms of a non-metal or metalloid to those atoms.", "The values leave out spin–orbit coupling."], "values": {"mean_charges_e": {"Bi": 1.99, "Ga": 2.01, "Nb": 2.83, "O": -1.25}, "charges_of_unlike_sites_e": {"O1": -1.26, "O2": -1.17, "O3": -1.29, "O4": -1.23, "O5": -1.23, "O6": -1.3, "O7": -1.28, "O8": -1.24, "O9": -1.24, "O10": -1.26, "O11": -1.28, "O12": -1.18, "O13": -1.32, "O14": -1.23, "O15": -1.23, "O16": -1.25, "O17": -1.25, "O18": -1.18}, "mean_basin_volumes_Å3": {"Bi": 18.2, "Ga": 7.4, "Nb": 9.3, "O": 13.1}}, "structure": {"cell": {"a": 5.432, "b": 5.49, "c": 13.039, "alpha": 90.24, "beta": 101.51, "gamma": 90.21}, "sites": [["Bi", "1a", 0, 0, 0], ["Bi", "1a", 0.0409, 0.5144, 0.1953], ["Bi", "1a", 0.2663, 0.5078, 0.6199], ["Bi", "1a", 0.4441, 0.4639, 0.9945], ["Bi", "1a", 0.5848, 0.9917, 0.2002], ["Bi", "1a", 0.7445, 0.0106, 0.6211], ["Ga", "1a", 0.333, 0.0629, 0.7776], ["Nb", "1a", 0.1657, 0.0575, 0.4316], ["Nb", "1a", 0.6684, 0.5599, 0.4326], ["Nb", "1a", 0.8399, 0.5674, 0.7833], ["O", "1a", 0.0281, 0.3027, 0.7362], ["O", "1a", 0.0339, 0.0564, 0.2916], ["O", "1a", 0.095, 0.797, 0.7381], ["O", "1a", 0.2494, 0.2729, 0.1019], ["O", "1a", 0.2681, 0.7708, 0.1034], ["O", "1a", 0.327, 0.1059, 0.6095], ["O", "1a", 0.3458, 0.0925, 0.9219], ["O", "1a", 0.3718, 0.3733, 0.4339], ["O", "1a", 0.4658, 0.8763, 0.4358], ["O", "1a", 0.5276, 0.3877, 0.7738], ["O", "1a", 0.64, 0.8843, 0.773], ["O", "1a", 0.6606, 0.5849, 0.2916], ["O", "1a", 0.674, 0.6036, 0.6046], ["O", "1a", 0.7517, 0.273, 0.1021], ["O", "1a", 0.7765, 0.7728, 0.1051], ["O", "1a", 0.9075, 0.3034, 0.4722], ["O", "1a", 0.969, 0.8019, 0.4761], ["O", "1a", 0.9667, 0.5604, 0.9239]], "relaxed_in": "r²SCAN", "starting_structure": "a guess, made by putting other elements into another crystal's structure, and relaxing or resizing it with learned potentials"}, "ground_state": {"method": "r²SCAN", "program": "our DFT code", "energy_above_hull_meV_per_atom": 5, "magnetic_order": "none"}, "notes_on_the_results": {"notes": ["The remaining notes are on the crystal's structure and ground state.", "Without spin–orbit coupling, a wide gap in r²SCAN of an oxide of Bi is typically within about 10% of the measured edge of absorption."]}, "run_times": {"this_property": ["Our DFT code, r²SCAN single point with Bader charges (28 atoms, 112 k-points): 37 s on 16 vCPUs (AMD EPYC)."]}}